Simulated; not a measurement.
{"property": "local vibrational modes of a defect", "host": "zinc-blende ZnSe", "formula": "ZnSe", "defect": "a vacancy of Se paired with an interstitial H", "symbol": "v_Se–H_i", "charge": "-1", "space_group_of_the_host": "F-43m", "series": ["Local modes of an interstitial H paired with another defect, in zinc-blende ZnSe", "Local modes of v_Se–H_i in zinc-blende ZnSe, by charge", "Local modes of v_Se–H_i(-1) across hosts"], "method": "Every value is calculated by DFT, and not measured, in the plane-wave PAW program VASP 6.6.1, and is in the meta-GGA r²SCAN unless it's under another method's name. The cell has 64 sites, on the lattice of r²SCAN in our DFT code, with a shifted 2×2×2 k-mesh, a cutoff of 500 eV and the PAW files H_GW, Se_GW and Zn_GW. Its charge has a uniform background, and its forces no correction for that. Each run began with a rough one in PBEsol, from neutral atoms, whose mismatch in charge can set off a BRMIX warning there. The form and spin that it starts from were the lowest at this charge in HSE06, in a search of many sites, shapes and spins in our DFT code, on an earlier build, in which this charge is stable for some Fermi levels. That leaves out states whose carrier spreads into the host's bands. Such a search misses a lower form in about 4% of cases. r²SCAN relaxed that start, and moved the light atom (H#1) by ±0.02 Å along three axes. The other force constants began as the perfect supercell's in r²SCAN, with guessed springs for new bonds. Those that a local mode needs were then calculated, by further moves along it, until at least 95% of it lay along calculated moves. That analysis is by our own code. To compare methods, r²SCAN, the screened hybrid HSE06 and the GGAs PBEsol and RPBE were each set to relax the defect in a cell of 64 sites with one k-point, and to move it there along the highest of those modes, up to three (only the highest of a degenerate set), allowing for a small change in their shape. All keep that one lattice. Each method's own would change its values. A stretch's anharmonic levels solve Schrödinger's equation on r²SCAN's curve along that mode alone. That leaves out its coupling to bends, rotation and the neighbours' own motion, which matters most for H between two atoms or in a strong hydrogen bond. There is no dispersion term, spin–orbit coupling, temperature or zero-point expansion of the lattice.", "lab_check": "For modes of H, r²SCAN passed a check against 43 measured lines, mostly stretches, in Si, Ge, III–V and II–VI compounds and oxides. Taking the anharmonic fundamental where one is given, it was 3.3% off on average and 12% at worst, and its changes between defects in one host were 15% off, with the right sign in all 61 that were over 3%. Ten of those stretches have only a harmonic value, which was 5% too high on average. With the same anharmonic shifts, HSE06 was about 4% off (mostly too high), PBEsol 6% (mostly too low) and RPBE 3%. Over both H and heavier atoms, 45 isotope shifts were 4.6% off. Most of the measured lines were read in abstracts, reviews and tables, and no mode in a gap of the host's bands was among them.", "known_error": "No larger cell was tried in this host. In silicon, a cell of this size with this k-mesh mostly gave wavenumbers up to 3% lower than one of 216 sites, and another structure for H beside Pt or Ag. Harder PAW files at 950 eV changed 115 defects' modes by 0.5% on average and 7% at most. Moving every atom changed three defects' by at most 0.2%. A mode near a band's edge can count as local in one cell and not in another, and one can be missed if it's weakly localised, above all in a gap, or if it lies mostly on a displaced neighbour. Under 1,000 cm⁻¹ HSE06's values, which come from its forces, are now and then rough. ", "definitions": "A local mode here lies outside the perfect crystal's phonon bands (over 1% above their top, or in a gap and 2.5% clear of them), and has at least 30% of its kinetic energy on the light atoms and their neighbours. The defect's other atoms may have modes of their own, which are given apart, and only where they were calculated and lie over 2% above the bands. The point group is that of the atoms within about 3 Å of the defect, to 0.05 Å. Modes that it makes degenerate are given as one, at their mean, since the cell's shape and its k-points can split them, and can lower the point group too. Wavenumbers are harmonic unless they're called anharmonic, and are for each element's commonest isotope. Whether a mode shows in infrared absorption or Raman scattering isn't calculated. A light atom's force constants and own wavenumbers are with every other atom held, along its three principal axes, and aren't lines of a spectrum. Its quartiles are those of the wavenumbers among which its kinetic energy along that axis is shared once all atoms move. Inside the host's bands these are rough, since they rest mostly on the perfect crystal's force constants, and are no sharp lines. A small v is a vacancy.", "notes": ["A light atom's bond is 0.7% off that of the search, whose cell had 216 sites, so this cell may be too small for it."], "structure_in_r²SCAN": {"shape": "One H lies between the sites, with 2 Zn at 1.72 Å. A 4-fold site of Se is empty, 1.29 Å from the H. Of the host's other atoms, these have drawn together: Zn–Zn from 4.01 to 2.44 Å.", "point_group": "C2v", "atoms_Å": {"H#1": "0.000 0.000 0.000", "Zn#2": "1.199 1.199 -0.299", "Zn#3": "-1.200 -1.200 -0.298", "Zn#4": "0.865 -0.863 2.810", "Zn#5": "-0.862 0.864 2.810"}, "largest_force_left_eV/Å": 0.01}, "electrons_in_r²SCAN": {"net_spin_μB": 0, "least_gap_within_one_spin_at_the_k_point_eV": 1.93, "energies_of_other_net_spins_above_it_unrelaxed_with_64_sites_and_one_k_point_eV": {"2 μB": 1.95}}, "top_of_the_host's_phonon_bands_in_r²SCAN": "248 cm⁻¹, from the force constants of a perfect cell of 216 sites. Those lack the long-range field of the longest longitudinal optical waves, which may lie higher, or in a gap. Without that field a gap among the optical bands can also close, and a mode in it then isn't listed.", "local_modes": [{"r²SCAN_wavenumber_cm⁻¹": 1398, "degeneracy": 1, "lies": "463% above the host's phonon bands", "motion": "H#1 moves to and fro between Zn#2 and Zn#3, lengthening one distance as it shortens the other: an asymmetric stretch.", "shares_of_its_kinetic_energy": {"H#1": 0.99}, "moves_for_a_longest_of_1": {"H#1": "-0.71 -0.71 0.00"}, "changes_of_bonds_with_those_moves": {"H#1–Zn#2": 0.99, "H#1–Zn#3": -0.99}, "direction_of_H#1's_move": "0° from a ⟨110⟩ direction", "isotopes_in_r²SCAN": [{"change": "D in place of H at H#1", "wavenumber_cm⁻¹": 992, "shift_cm⁻¹": -406.4, "ratio_of_H's_to_D's": 1.41}], "anharmonic_in_r²SCAN": {"fundamental_cm⁻¹": "not given, as the stretch pulls on the neighbours too hard for one coordinate to describe it, which makes its harmonic value rough too", "change_in_Zn#2–H#1_in_Å_and_energy_in_eV": ["-0.389 0.809", "-0.195 0.156", "0.000 0.000", "0.195 0.155", "0.389 0.804"]}, "by_method_with_64_sites_and_one_k_point_cm⁻¹": {"r²SCAN": 1406, "HSE06": 1421, "PBEsol": 1362, "RPBE": 1498}, "methods'_range_as_%_of_their_mean": 9.5}, {"r²SCAN_wavenumber_cm⁻¹": 672, "degeneracy": 1, "lies": "171% above the host's phonon bands", "motion": "H#1 moves across its bonds to Zn#2 and Zn#3: a bend, or wag.", "shares_of_its_kinetic_energy": {"H#1": 0.99}, "moves_for_a_longest_of_1": {"H#1": "0.00 0.00 1.00"}, "changes_of_bonds_with_those_moves": {"H#1–Zn#2": 0.18, "H#1–Zn#3": 0.18}, "direction_of_H#1's_move": "0° from a ⟨100⟩ direction", "isotopes_in_r²SCAN": [{"change": "D in place of H at H#1", "wavenumber_cm⁻¹": 478, "shift_cm⁻¹": -193.8, "ratio_of_H's_to_D's": 1.405}], "by_method_with_64_sites_and_one_k_point_cm⁻¹": {"r²SCAN": 667, "HSE06": 640, "PBEsol": 627, "RPBE": 591}, "methods'_range_as_%_of_their_mean": 12.0}, {"r²SCAN_wavenumber_cm⁻¹": 581, "degeneracy": 1, "lies": "134% above the host's phonon bands", "motion": "H#1 moves across its bonds to Zn#2 and Zn#3: a bend, or wag.", "shares_of_its_kinetic_energy": {"H#1": 0.99}, "moves_for_a_longest_of_1": {"H#1": "0.71 -0.71 0.00"}, "direction_of_H#1's_move": "0° from a ⟨110⟩ direction", "isotopes_in_r²SCAN": [{"change": "D in place of H at H#1", "wavenumber_cm⁻¹": 414, "shift_cm⁻¹": -167.4, "ratio_of_H's_to_D's": 1.404}], "by_method_with_64_sites_and_one_k_point_cm⁻¹": {"r²SCAN": 573, "HSE06": 553, "PBEsol": 543, "RPBE": 508}, "methods'_range_as_%_of_their_mean": 12.0}], "light_atoms_in_r²SCAN": [{"atom": "H#1", "neighbours_Å": {"Zn#2": 1.722, "Zn#3": 1.723}, "angle_between_them_°": 160, "principal_axes": [{"axis": "-0.71 -0.71 0.00", "force_constant_eV/Å²": 7.21, "own_wavenumber_cm⁻¹": 1394, "quartiles_cm⁻¹": [1400, 1400, 1400]}, {"axis": "0.00 0.00 1.00", "force_constant_eV/Å²": 1.66, "own_wavenumber_cm⁻¹": 668, "quartiles_cm⁻¹": [670, 670, 670]}, {"axis": "-0.71 0.71 0.00", "force_constant_eV/Å²": 1.24, "own_wavenumber_cm⁻¹": 578, "quartiles_cm⁻¹": [580, 580, 580]}], "harmonic_zero_point_energy_saved_by_D_meV": 48}], "bonds_by_method_with_64_sites_and_one_k_point_Å": {"mean from H#1 to Zn#2 and Zn#3": {"r²SCAN": 1.722, "HSE06": 1.732, "PBEsol": 1.735, "RPBE": 1.71}}, "host_crystal": {"primitive_cell_Å": ["2.8333 -2.8333 0.0000", "-2.8333 0.0000 -2.8333", "2.8333 2.8333 0.0000"], "supercell_matrices": {"64 sites": [[-2, 0, 2], [-2, 0, -2], [-2, -4, -2]]}}, "run_times": ["r²SCAN relaxation, force constants and local modes, in VASP, in the small cell, on a 2×2×2 k-mesh (64 atoms): 4,392 s on 32 vCPUs (Intel Xeon).", "r²SCAN relaxation and displacements, in VASP, in the small cell (64 atoms): 1,276 s on 16 vCPUs (AMD EPYC).", "HSE06 relaxation and displacements, in VASP, in the small cell (64 atoms): 1,829 s on 32 vCPUs (AMD EPYC).", "PBEsol relaxation and displacements, in VASP, in the small cell (64 atoms): 493 s on 16 vCPUs (Intel Xeon).", "RPBE relaxation and displacements, in VASP, in the small cell (64 atoms): 972 s on 16 vCPUs (AMD EPYC).", "r²SCAN single point at another spin, in VASP, in the small cell (64 atoms): 171 s on 32 vCPUs (AMD EPYC)."]}